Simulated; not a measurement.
{"property": "cleavage with guests", "host": "Co", "host_structure": "hcp", "plane": "(0 0 0 1)", "guest": "B between sites", "coverage": "4.78 per nm², which is 1 in 4 of the plane's own cells", "series": ["The cleavage of hcp Co on (0 0 0 1), with guests between sites, 1 in 4 cells", "The cleavage of hcp Co on (0 0 0 1), with B between sites"], "definition": "The guests lie in an ordered sheet at the cut. The work of separation is the energy to part the crystal at a cut, per unit area, and so is the sum of the two new faces' energies. The rigid one moves the two sides apart with no atom relaxed, and the traction is its slope with the opening. The relaxed work's change for each guest is the guest's energy on the new face less that in the crystal, which is the segregation energy in Rice and Wang's theory of embrittlement. A negative one weakens the crystal. The number of guests is fixed, as in a fast fracture, and every cell is neutral. The relaxed work takes them from their lowest form in the crystal to their lowest on a face, and the rigid one parts the crystal as it has relaxed around them. The rigid values are those of one cut. The cut one layer further along, or one that leaves the guests on the other half, can be weaker. Other defects of the same atoms in the crystal, such as a guest on a host atom's site, with that atom pushed out, weren't searched, and may be lower. The z axis is the plane's normal, so a slab's upper face is (0 0 0 1).", "method": "PBEsol in VASP 6.6.1 (a patched build), on 32 sites that are 15.9 Å thick, in a cell of 4.91 × 4.91 Å at 60°, with about 12.5 Å of vacuum once they're apart. The learned potential PET-OMat ranked the plane's cuts, of which PBEsol's lowest was taken, and searched the clean faces for a reconstruction in this cell. It then relaxed the guest from a grid over the faces and from just under them, and from the crystal's empty spheres near the cut, in 139 relaxations. PBEsol relaxed the lowest forms, and every value and structure here is DFT's. In the crystal the plane's lattice and the cell's lean were held, and its height relaxed on the coarser mesh, so the traction at no opening isn't quite zero. The guest was given no moment of its own in its relaxations. Proposed forms in which a layer peels off, or a whole dense plane of a clean face slides onto other sites, were left out, since in a metastable crystal they begin another phase. The slab's middle, with 8 of its atoms, was held as in the crystal. The rest was relaxed on 36 k-points, and the energy is on 81 k-points, with Methfessel–Paxton smearing of 0.16 eV and, where its faces differ, a dipole correction. A relaxation had that only if the slab has a gap and its two vacuum levels differ by over 1 eV. The closed cell has the same points in the plane, and its cut was opened by lengthening its third vector, with fewer points along that as it opens, which can move the curve's tail by up to 3% of the work. All values are from plane waves to 600 eV and the PAW datasets Co_sv_GW and B_GW. Stresses were corrected for the basis's Pulay stress. The runs had collinear spin, from a ferromagnetic start. r²SCAN, RPBE and r²SCAN+rVV10 repeated the key energies, and the traction at PBEsol's peak, as single points on its structures, strained to their own lattices, but for r²SCAN+rVV10, which is on r²SCAN's. The other functionals had the starting moments of PBEsol's magnetic states, and tried no others. Bader's charges are from critic2. Neighbours are listed out to 2.98 Å, or to 1.22 times the nearest one's distance if that is more, and gaps are those on the k-mesh. There is no spin–orbit coupling, zero-point motion or temperature.", "known_errors": "Values of this sort haven't been checked against measurements. In a few tests, a finer k-mesh, a thicker slab or single points in a second code, our DFT code, moved a guest's change in the relaxed work by about 0.01 eV, or under 1% of its cell's work. A harder search of 9 random cases moved none by over 0.01 eV. Those forms are included, but a face, or a guest on a site, may have a lower one too. The changes in the rigid work and the traction depend far more on the guest's form, and on how it lies to the cut: with N in AlN, two equally low forms give the first as 0.0 and −1.0 eV. r²SCAN overstates ferromagnetic metals' moments, so PBEsol is the main method here.", "change_in_the_relaxed_work_eV_per_guest": {"PBEsol": -0.02, "r2SCAN": 0.0, "RPBE": -0.02, "r2SCAN+rVV10": -0.01}, "agreement_on_that_change": "Every method is within 0.03 eV of zero.", "change_in_the_relaxed_work_percent": {"PBEsol": -0.3, "r2SCAN": -0.1, "RPBE": -0.4, "r2SCAN+rVV10": -0.1}, "change_in_the_rigid_work_eV_per_guest": {"PBEsol": 0.29, "r2SCAN": 0.2, "RPBE": 0.36, "r2SCAN+rVV10": 0.18}, "change_in_the_peak_traction_percent": {"PBEsol": 4.5, "r2SCAN": -3.0, "RPBE": 6.8, "r2SCAN+rVV10": -3.6}, "agreement_on_the_traction's_change": "The methods disagree on the sign. They span 10.4 percentage points, or 232% of their mean size.", "relaxed_work_of_separation_J_per_m2": {"with_guests": {"PBEsol": 5.05, "r2SCAN": 4.38, "RPBE": 3.78, "r2SCAN+rVV10": 5.07}, "clean": {"PBEsol": 5.07, "r2SCAN": 4.38, "RPBE": 3.8, "r2SCAN+rVV10": 5.07}}, "peak_traction_GPa": {"with_guests": {"PBEsol": 37.9, "r2SCAN": 33.7, "RPBE": 30.9, "r2SCAN+rVV10": 35.5}, "clean": {"PBEsol": 36.3, "r2SCAN": 34.7, "RPBE": 28.9, "r2SCAN+rVV10": 36.9}}, "cut": {"bonds_broken_in_the_cell": "12 Co–Co of 2.44 Å", "outermost_atoms": "4 Co on both faces", "gap_between_its_atomic_planes_ang": 1.98}, "perfect_crystal_PBEsol": {"space_group": "P6_3/mmc (194)", "conventional_cell_to_which_the_indices_refer": {"a_ang": 2.457, "c_ang": 3.969, "gamma": 120.0}, "atoms": [{"element": "Co", "neighbours_ang": "6 Co at 2.439, 6 Co at 2.457", "bader_charge_e": 0.0, "moment_muB": 1.64}]}, "guest_in_the_crystal_PBEsol": {"distance_from_the_cut's_middle_ang": 0.0, "neighbours_ang": "6 Co at 1.879", "bader_charge_e": -0.19, "moment_muB": -0.09, "expansion_along_the_normal_on_the_coarser_mesh_ang": 0.26, "that_on_the_finer_mesh_estimated_from_its_remaining_stress_ang": 0.24, "starts_on_the_coarser_mesh": [{"start": "one of the search's", "ended": "as the one given"}, {"start": "a shake of the best", "energy_eV": 0.0}], "structure": {"cell_ang": [[4.915, 0.0, 0.0], [2.457, 4.256, 0.0], [0.0, 0.0, 16.138]], "atoms_ang": ["Co -1.263 -0.756 1.156", "Co -1.216 0.703 3.098", "Co -1.201 -0.719 5.100", "Co -1.205 0.697 7.086", "Co -1.205 -0.722 9.064", "Co -1.201 0.695 11.050", "Co -1.216 -0.728 13.052", "Co -1.263 0.731 14.994", "Co 0.024 1.474 1.156", "Co 0.024 2.825 3.153", "Co 0.024 1.401 5.100", "Co 0.024 2.825 7.081", "Co 0.024 1.407 9.064", "Co 0.024 2.825 11.068", "Co 0.024 1.419 13.052", "Co 0.024 2.825 15.117", "Co 1.311 -0.756 1.156", "Co 1.263 0.703 3.098", "Co 1.248 -0.719 5.100", "Co 1.253 0.697 7.086", "Co 1.253 -0.722 9.064", "Co 1.248 0.695 11.050", "Co 1.263 -0.728 13.052", "Co 1.311 0.731 14.994", "Co 2.481 1.406 1.033", "Co 2.481 2.813 3.098", "Co 2.481 1.406 5.083", "Co 2.481 2.825 7.086", "Co 2.481 1.406 9.069", "Co 2.481 2.830 11.050", "Co 2.481 1.406 12.997", "Co 2.481 2.757 14.994", "B 0.024 -0.012 0.006"]}}, "guest_on_a_face_PBEsol": {"face": "upper", "height_over_the_host's_outermost_atom_ang": -1.53, "neighbours_ang": "1 Co at 1.832, 1 Co at 1.911, 1 Co at 1.943, 1 Co at 2.019, 1 Co at 2.059, 1 Co at 2.176, 1 Co at 2.441, 1 Co at 2.618, 1 Co at 2.833", "bader_charge_e": -0.11, "moment_muB": -0.11, "work_function_eV": {"upper_face": 4.65, "lower_face": 5.14}, "moment_muB_per_cell": 49.98, "starts_on_the_coarser_mesh": [{"start": "one of the search's", "ended": "as the one given"}, {"start": "one of the search's", "energy_eV": 0.21, "face": "upper", "height_over_the_host's_outermost_atom_ang": -1.07, "neighbours_ang": "3 Co at 1.853, 3 Co at 1.892", "moment_muB": -0.11}, {"start": "one of the search's", "energy_eV": 0.09, "face": "upper", "height_over_the_host's_outermost_atom_ang": 1.11, "neighbours_ang": "3 Co at 1.862", "moment_muB": -0.13}, {"start": "a shake of the best", "energy_eV": 0.0}], "structure": {"cell_ang": [[4.915, 0.0, 0.0], [2.457, 4.256, 0.0], [0.0, 0.0, 26.4]], "atoms_ang": ["Co -1.226 -0.715 6.298", "Co -1.225 0.706 8.225", "Co -1.228 -0.712 10.236", "Co -1.229 0.709 12.203", "Co -1.229 -0.709 14.188", "Co -1.216 0.724 16.183", "Co -1.276 -0.671 18.188", "Co -1.420 0.858 20.220", "Co 0.003 1.413 6.298", "Co 0.003 2.834 8.226", "Co -0.001 1.416 10.237", "Co 0.000 2.837 12.203", "Co 0.000 1.419 14.188", "Co 0.008 2.816 16.169", "Co 0.039 1.387 18.337", "Co -0.069 2.953 20.190", "Co 1.231 -0.715 6.299", "Co 1.232 0.706 8.227", "Co 1.229 -0.712 10.239", "Co 1.229 0.709 12.203", "Co 1.229 -0.709 14.188", "Co 1.222 0.711 16.162", "Co 1.202 -0.786 18.046", "Co 0.827 1.026 20.995", "Co 2.461 1.413 6.298", "Co 2.460 2.834 8.226", "Co 2.458 1.416 10.240", "Co 2.457 2.837 12.203", "Co 2.457 1.419 14.188", "Co 2.422 2.853 16.123", "Co 2.480 1.483 18.077", "Co 2.402 3.056 20.161", "B -0.827 4.677 19.464"]}}, "clean_slab_PBEsol": {"work_function_eV": 5.13, "moment_muB_per_cell": 51.3, "largest_move_from_the_crystal's_sites_ang": 0.04}, "rigid_opening_with_guests_PBEsol": {"columns": ["opening_ang", "energy_J_per_m2", "traction_GPa", "largest_moment_muB"], "rows": ["0 | 0.0 | 0.49 | 1.72", "0.25 | 0.404 | 28.1 | 1.75", "0.45 | 1.064 | 36.7 | 1.77", "0.58 | 1.554 | 37.9 | 1.78", "0.65 | 1.82 | 37.7 | 1.79", "0.9 | 2.722 | 33.3 | 1.81", "1.4 | 4.06 | 19.8 | 1.84", "2.2 | 5.022 | 5.99 | 1.86", "apart | 5.366 | – | 1.86"]}, "rigid_opening_clean_PBEsol": {"columns": ["opening_ang", "energy_J_per_m2", "traction_GPa", "largest_moment_muB"], "rows": ["0 | 0.0 | -0.28 | 1.64", "0.25 | 0.416 | 28.7 | 1.7", "0.45 | 1.076 | 35.7 | 1.74", "0.54 | 1.403 | 36.3 | 1.75", "0.65 | 1.801 | 35.6 | 1.76", "0.9 | 2.638 | 30.7 | 1.77", "1.4 | 3.866 | 18.5 | 1.77", "2.2 | 4.782 | 6.15 | 1.76", "apart | 5.146 | – | 1.75"]}, "run_times": ["PBEsol relaxation of the crystal, in VASP (2 atoms): 621 s on 16 vCPUs (AMD EPYC).", "a search of cuts and their faces on the learned potential PET-OMat (8 atoms): 59 s on 16 vCPUs (Intel Xeon).", "PBEsol relaxation of a slab, in VASP (8 atoms): 302 s on 16 vCPUs (AMD EPYC).", "PBEsol relaxation of a slab, from a shake, in VASP (8 atoms): 1,439 s on 16 vCPUs (AMD EPYC).", "a search of faces in a wider cell on the learned potential PET-OMat (32 atoms): 174 s on 16 vCPUs (AMD EPYC).", "PBEsol relaxation of a slab, in VASP, 4 runs (32 to 33 atoms): 1,550 to 18,409 s each on 32 vCPUs (AMD EPYC, Intel Xeon).", "PBEsol relaxation of a slab, from a shake, in VASP, 2 runs (32 to 33 atoms): 11,668 to 13,674 s each on 32 vCPUs (AMD EPYC, Intel Xeon).", "a search of a guest's sites on the learned potential PET-OMat (32 atoms): 42 s on 16 vCPUs (AMD EPYC).", "PBEsol single point of the closed cell, in VASP, 3 runs (32 to 33 atoms): 987 to 1,921 s each on 32 vCPUs (AMD EPYC, Intel Xeon).", "PBEsol single point of a slab, in VASP, 4 runs (32 to 33 atoms): 1,635 to 13,104 s each on 32 vCPUs (AMD EPYC, Intel Xeon).", "PBEsol single point of a partly opened cut, in VASP, 14 runs (32 to 33 atoms): 1,012 to 2,327 s each on 32 vCPUs (AMD EPYC, Intel Xeon).", "r²SCAN relaxation of the crystal, in VASP (2 atoms): 538 s on 16 vCPUs (AMD EPYC).", "r²SCAN single point of the closed cell, in VASP, 2 runs (32 to 33 atoms): 1,432 to 2,887 s each on 32 vCPUs (AMD EPYC, Intel Xeon).", "r²SCAN single point of a slab, in VASP, 4 runs (32 to 33 atoms): 1,884 to 10,827 s each on 32 vCPUs (AMD EPYC, Intel Xeon).", "r²SCAN single point of a partly opened cut, in VASP, 2 runs (32 to 33 atoms): 2,935 to 3,646 s each on 32 vCPUs (AMD EPYC).", "RPBE relaxation of the crystal, in VASP (2 atoms): 219 s on 16 vCPUs (AMD EPYC).", "RPBE single point of the closed cell, in VASP, 2 runs (32 to 33 atoms): 1,320 to 1,833 s each on 32 vCPUs (AMD EPYC).", "RPBE single point of a slab, in VASP, 4 runs (32 to 33 atoms): 1,266 to 7,779 s each on 32 vCPUs (AMD EPYC, Intel Xeon).", "RPBE single point of a partly opened cut, in VASP, 2 runs (32 to 33 atoms): 1,412 to 1,473 s each on 32 vCPUs (Intel Xeon).", "r²SCAN+rVV10 single point of the closed cell, in VASP, 2 runs (32 to 33 atoms): 2,152 to 2,908 s each on 32 vCPUs (Intel Xeon).", "r²SCAN+rVV10 single point of a slab, in VASP, 4 runs (32 to 33 atoms): 2,270 to 16,970 s each on 32 vCPUs (AMD EPYC, Intel Xeon).", "r²SCAN+rVV10 single point of a partly opened cut, in VASP, 2 runs (32 to 33 atoms): 2,430 to 3,358 s each on 32 vCPUs (AMD EPYC).", "a search of a guest's sites under the faces on the learned potential PET-OMat (32 atoms): 40 s on 16 vCPUs (Intel Xeon).", "a search of a guest's sites in the crystal on the learned potential PET-OMat (32 atoms): 110 s on 16 vCPUs (AMD EPYC).", "PBEsol relaxation of the crystal with its guest, in VASP (33 atoms): 2,551 s on 32 vCPUs (AMD EPYC).", "PBEsol relaxation of the crystal with its guest, from a shake, in VASP (33 atoms): 10,017 s on 32 vCPUs (AMD EPYC)."]}